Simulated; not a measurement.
{"formula": "Ra3UO6", "space_group": "P2_1/c", "property": "Bader charges", "method": {"name": "r²SCAN, with Bader's analysis of the density", "program": "our DFT code", "known_error": "In our tests on over 100 crystals, our DFT code's and VASP's mean charges of an element differed by 0.01 e in the median, and by about 0.3 e at most, in perchlorates, where our DFT code's match a calculation with all the electrons."}, "notes": ["A Bader charge is not an oxidation state: in a salt it's usually smaller, and in an alloy it also counts how the atoms share the space.", "Our own script averages the atoms' charges, and gives any maximum of the density on a bond between two like atoms of a non-metal or metalloid to those atoms.", "The values leave out spin–orbit coupling.", "The remaining notes are on the crystal's structure and ground state.", "Nearly all the compounds of Ra from which the hull is built are copies of like elements' compounds, so a missing competing phase is likelier than usual.", "Where empty 5f levels set the gap, that in r²SCAN can be far narrower than a hybrid functional's, and we haven't tested it against measurement.", "With spin–orbit coupling a gap in r²SCAN is usually too narrow, so it needn't be nearer the real one than the gap without."], "values": {"mean_charges_e": {"Ra": 1.62, "U": 2.93, "O": -1.3}, "mean_basin_volumes_Å3": {"Ra": 28.3, "U": 14.2, "O": 16.4}}, "structure": {"cell": {"a": 6.475, "b": 6.631, "c": 11.303, "beta": 125.39}, "sites": [["Ra", "2a", 0, 0, 0], ["Ra", "4e", 0.2366, 0.0374, 0.7472], ["U", "2d", 0.5, 0, 0.5], ["O", "4e", 0.197, 0.1758, 0.4572], ["O", "4e", 0.2609, 0.7454, 0.4332], ["O", "4e", 0.3866, 0.0499, 0.2866]], "relaxed_in": "r²SCAN", "starting_structure": "a guess, made by putting other elements into another crystal's structure, with its cell estimated from like compounds, by learned potentials and a fit to DFT's volumes"}, "ground_state": {"method": "r²SCAN", "program": "our DFT code", "energy_above_hull_meV_per_atom": 0, "magnetic_order": "none"}, "run_times": {"this_property": ["Our DFT code, r²SCAN single point with Bader charges (20 atoms, 96 k-points): 25 s on 16 vCPUs (Intel Xeon)."]}}